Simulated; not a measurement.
{"material": "amorphous As₄₀Ge₅Te₄₉S₆", "family": "chalcogenide glasses", "design": {"Ge": 5, "As": 40, "Sb": 0, "Si": 0, "Ga": 0, "chalcogens": {"Te": 89, "S": 11}}, "nominal_atomic_percent": {"As": 40, "Ge": 5, "Te": 48.95, "S": 6.05}, "method": "One small cell of this glass, which a learned potential quenched from the melt. r²SCAN-D3 in the DFT code relaxed the atoms without spin, in a cell whose volume the potential had set, and HSE06 was run on the result. A gap lies between a cell's highest filled and lowest empty levels at Γ. The gap without tail states leaves about four orbitals per hundred atoms out of each band. The formation energy is from the elements' crystals, with no correction. The quench is many orders of magnitude faster than any real melt's, and the glass has no hydrogen or pores, so a deposited film may be denser or lighter. This composition may crystallise or unmix when it is really melted. In tests r²SCAN-D3 lowered the potential's resting cells by 20 to 75 meV/atom, so the potential's structures are approximate.", "check_against_measurements": "None of these values has been checked against measurements.", "atoms_in_the_cell": {"As": 32, "Ge": 4, "S": 5, "Te": 39}, "shows_crystalline_order": false, "formation_energy_ev_per_atom": 0.078, "r2scan_gap_ev": 0.431, "r2scan_gap_without_tail_states_ev": 1.107, "hse06_gap_ev": 0.664, "hse06_gap_without_tail_states_ev": 1.443, "relaxation": {"converged": true, "steps": 24, "energy_change_ev": -2.331, "largest_force_left_ev_per_angstrom": 0.046}, "structure_from_the_learned_potential": {"cubic_cell_side_angstrom": 13.649, "positions_angstrom": {"As": [[1.037, 7.782, 4.152], [7.831, 10.359, 3.625], [13.439, 13.336, 9.377], [3.652, 12.299, 8.408], [11.735, 2.674, 3.279], [6.369, 3.9, 12.508], [5.423, 7.964, 8.004], [4.187, 2.796, 12.008], [1.266, 11.871, 10.992], [8.406, 3.289, 7.179], [8.739, 12.678, 3.412], [5.362, 5.39, 5.9], [8.989, 8.765, 8.113], [12.068, 5.902, 0.374], [6.803, 13.444, 8.231], [0.848, 7.353, 7.752], [5.741, 10.929, 2.336], [1.565, 1.4, 9.259], [3.068, 13.526, 10.511], [12.275, 7.572, 6.613], [13.27, 12.737, 12.877], [5.538, 6.079, 11.517], [12.202, 1.727, 7.177], [3.242, 5.051, 11.477], [9.596, 11.594, 13.453], [3.061, 6.897, 0.672], [10.614, 8.991, 2.545], [12.482, 0.853, 11.337], [3.558, 2.673, 0.755], [12.79, 10.034, 6.863], [8.584, 0.83, 6.809], [0.675, 2.543, 11.343]], "Ge": [[1.006, 4.9, 8.013], [5.518, 9.19, 5.845], [4.261, 1.466, 6.085], [4.536, 12.18, 4.088]], "S": [[7.285, 10.577, 5.848], [5.785, 0.2, 4.979], [2.302, 7.472, 6.021], [3.79, 10.608, 5.561], [7.495, 7.079, 7.698]], "Te": [[2.07, 10.297, 8.895], [9.7, 6.754, 3.682], [8.304, 9.315, 10.613], [12.972, 4.315, 9.927], [11.614, 10.972, 11.841], [1.311, 4.104, 1.198], [10.605, 11.377, 6.256], [10.978, 7.199, 8.855], [3.523, 3.721, 4.776], [13.195, 1.937, 1.205], [9.552, 5.877, 13.24], [5.49, 7.669, 13.572], [6.987, 13.07, 1.456], [9.186, 1.516, 13.483], [10.109, 3.554, 11.818], [2.12, 13.635, 6.574], [11.979, 13.608, 5.177], [2.885, 8.786, 2.521], [5.775, 10.017, 9.745], [12.071, 5.433, 3.027], [8.813, 9.181, 0.597], [9.246, 2.684, 2.391], [3.458, 4.728, 8.873], [0.049, 10.222, 4.432], [5.698, 7.285, 4.048], [7.777, 13.648, 10.704], [10.257, 0.825, 8.813], [10.937, 12.25, 1.99], [3.185, 13.507, 0.554], [10.874, 3.842, 6.3], [2.625, 10.538, 13.096], [2.342, 13.295, 3.168], [1.738, 8.021, 12.305], [5.78, 12.257, 12.055], [5.805, 4.005, 1.429], [5.37, 1.992, 8.419], [12.641, 8.409, 0.905], [7.26, 3.884, 4.891], [0.753, 3.71, 5.688]]}}, "structure_relaxed_by_dft": {"cubic_cell_side_angstrom": 13.649, "positions_angstrom": {"As": [[1.058, 7.517, 3.881], [7.883, 10.889, 3.629], [13.556, 0.048, 9.262], [3.568, 12.285, 8.512], [11.434, 2.789, 3.189], [6.428, 3.904, 13.094], [5.363, 7.858, 7.639], [4.4, 2.622, 12.369], [0.913, 11.455, 11.179], [8.242, 3.135, 7.224], [8.651, 13.306, 3.304], [6.014, 5.882, 5.631], [9.573, 9.096, 8.266], [11.975, 5.939, 0.124], [6.694, 13.318, 8.303], [1.055, 7.267, 7.581], [5.816, 11.332, 2.237], [1.718, 1.567, 9.583], [2.72, 13.187, 10.697], [12.448, 7.649, 6.621], [13.236, 12.787, 12.807], [5.685, 5.774, 11.566], [12.019, 1.513, 7.516], [3.392, 4.784, 11.538], [9.409, 11.703, 13.542], [3.004, 6.768, 0.387], [10.518, 8.982, 2.605], [12.477, 0.96, 11.301], [3.681, 2.614, 1.14], [13.155, 10.04, 6.662], [8.515, 0.668, 6.952], [0.66, 2.623, 11.567]], "Ge": [[1.124, 4.831, 8.077], [5.834, 9.377, 5.757], [4.049, 1.302, 6.275], [4.435, 12.227, 4.026]], "S": [[7.385, 10.979, 5.864], [5.618, 0.148, 5.171], [2.361, 7.232, 5.73], [3.898, 10.427, 5.29], [7.282, 6.629, 7.321]], "Te": [[2.867, 9.83, 8.933], [9.578, 6.676, 3.533], [8.587, 9.533, 10.492], [13.052, 4.326, 9.959], [11.341, 11.189, 11.834], [1.435, 4.036, 1.351], [10.813, 11.214, 6.316], [11.536, 7.664, 9.085], [3.444, 3.524, 5.084], [13.329, 1.835, 1.606], [9.457, 6.039, 13.047], [5.275, 7.776, 13.157], [6.831, 13.615, 1.441], [10.027, 1.69, 13.234], [9.773, 3.847, 11.425], [1.974, 13.375, 6.688], [11.932, 13.566, 5.319], [3.129, 8.363, 2.484], [5.712, 9.76, 9.58], [12.096, 5.318, 2.772], [8.722, 9.251, 0.681], [9.025, 2.835, 1.856], [3.621, 4.83, 8.891], [0.136, 9.991, 4.118], [6.71, 7.748, 3.759], [7.291, 0.066, 10.905], [10.074, 0.628, 9.021], [10.826, 12.525, 1.98], [2.69, 13.47, 0.515], [10.739, 3.732, 6.46], [2.111, 10.479, 13.308], [2.164, 13.251, 3.265], [1.354, 7.888, 12.271], [5.407, 11.928, 11.82], [5.412, 4.623, 1.737], [5.221, 1.822, 8.546], [12.563, 8.336, 0.947], [7.155, 3.576, 4.858], [0.771, 3.485, 5.821]]}}, "run_times": ["a learned potential's quench at 0.5 K/ps in LAMMPS, 4 melts to a run, 4 runs (399 to 400 atoms): 6,869 to 7,013 s each on 4 vCPUs (AMD EPYC).", "a learned potential's quench of 6 small cells in LAMMPS (80 atoms): 196 s on 4 vCPUs (AMD EPYC).", "r²SCAN-D3 relaxation, 6 runs (79 to 81 atoms): 164 to 427 s each on 16 vCPUs (AMD EPYC).", "r²SCAN-D3 single point, 6 runs (79 to 81 atoms): 15 to 19 s each on 16 vCPUs (AMD EPYC, Intel Xeon).", "HSE06 single point, 6 runs (79 to 81 atoms): 43 to 55 s each on 16 vCPUs (AMD EPYC, Intel Xeon)."]}